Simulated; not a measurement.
{"property": "nucleation of a metal on a surface: a small cluster, flat against heaped", "metal": "Ir", "atoms": 5, "substrate": "bare β-Mo₂N(001)", "series": ["Ir clusters on bare β-Mo₂N(001), by the number of atoms", "Clusters of 5 atoms on bare β-Mo₂N(001), by the metal", "Clusters of 5 Ir atoms, by the substrate"], "slab": "The slab was cut from the bulk crystal, with 4 atomic layers. The lowest 2 are held at the bulk's places. Its cell has 96 atoms. In r²SCAN+rVV10 this slab is slightly lower with weak magnetic moments, which may be an artefact of the functional.", "method": "Plane-wave PAW DFT, with a dipole correction, a 3×3 k-mesh and 0.15 eV of Gaussian smearing, from which the energies are extrapolated to none. PBEsol (cutoff 510 eV) chose the structures. r²SCAN+rVV10 (570 eV) and RPBE (510 eV) relaxed those again wherever they give a value, with no wider search. All are on r²SCAN+rVV10's lattice. In the DFT code each final energy had a search for lower electronic states with collinear spins, which doesn't try every magnetic order. There is no spin–orbit, zero-point or thermal term, and no vibrations were calculated. The free atom is in each method's lowest state, which needn't be the real atom's.", "search": "The learned potentials PET-MAD-S v1.6.0 and PET-OMat-S v1.0.0 (with D3) and a third one relaxed 530 random, grown and altered starts, and any that split or came within 4.3 Å of its periodic image was dropped. PBEsol at 450 eV on a 2×2 k-mesh shifted off Γ began to relax 25 of their low structures, and went on with 8, of which 3 had the full settings. A potential also chose some of the relaxations' steps, but every structure here ends on DFT's own forces (at most 0.06 eV/Å, or 0.08 in the other relaxed methods).", "definitions": "A cluster is heaped if an atom sits on top of others, or stands over 1.2 Å above one and clearly further from the slab, so an upright one counts. Any other is called flat, and can be tilted, puckered or even three-dimensional. Either may be a saddle. One under which a bond of the slab has parted counts apart, as reacted. Reactions, alloying and defects weren't searched for. But for their difference, the energies are of the lower of flat and heaped, and a positive binding is a gain.", "known_errors": "This method missed our own marks against measurements. In r²SCAN+rVV10, dimers' binding on metals had a median error of 47% (0.09 eV; always guessing the measured median gives 34%), too strong in 6 of 14, with the right sign in 10 of 11 changes over 0.1 eV. Lone atoms' binding, nearly all on metals, had a median error of 26% (0.53 eV; always guessing the measured median gives 15%), too strong in 21 of 26, with the right sign in 48 of 62 changes over 0.1 eV. Whether the flat cluster of six is the lower gave the observed wetting in 50 of 59 pairs, and wrongly said 'wets' in 9 and 'does not wet' in 0, while guessing that metals alone are wetted gets 50. No nitride, silica or passivated face was among these. A search of twice the effort from another seed, on 25 random pairs of this sort, ended over 0.1 eV lower for 8 of 129 structures and as much higher for 1 (by at most 1.2 eV, or 11% of that one's binding against free atoms). It found 6 forms that the first hadn't, and missed 3. With a denser mesh (and a metal one layer thicker) or a wider sheet, the binding per atom of 12 clusters of four against free atoms moved by at most 0.09 eV (2%). Heaped less flat moved by at most 0.11 eV (10% of its mean size), but for one case whose new search missed the lowest heap, by 2.0 eV.", "doubts": ["Some of these results are doubtful; see the notes after them."], "energies_eV": {"heaped less flat, for the whole cluster (positive if flat is lower)": {"PBEsol": 0.35, "r²SCAN+rVV10": 0.33, "RPBE": 0.11}, "binding per atom, against lone adatoms": {"PBEsol": 0.21, "r²SCAN+rVV10": 0.21, "RPBE": 0.01}, "binding of the last atom, against a lone adatom": {"PBEsol": 0.47, "r²SCAN+rVV10": 0.56, "RPBE": 0.31}, "energy per atom over the bulk metal": {"PBEsol": 0.95, "r²SCAN+rVV10": 0.95, "RPBE": 0.86}, "binding per atom, against free atoms": {"PBEsol": 7.42, "r²SCAN+rVV10": 6.63, "RPBE": 5.67}, "binding against two clusters, of 3 and 2 atoms": {"PBEsol": 1.68, "r²SCAN+rVV10": 1.72, "RPBE": 1.35}}, "agreement_on_the_sign": {"heaped less flat, for the whole cluster (positive if flat is lower)": "all 3 methods agree", "binding per atom, against lone adatoms": "too close to tell, as a value is within 0.04 eV of zero"}, "reacted_over_the_lowest_intact_in_PBEsol_eV": -1.61, "structures_in_PBEsol": {"surface_cell_ang": [[12.01, 0.0], [0.0, 12.01]], "flat": {"shape": "planar", "raised_atoms": 0, "distances_between_neighbours_ang": [2.69, 2.75, 2.77, 3.27], "each_atom's_nearest_in_the_slab_ang": ["N 1.93", "Mo 2.44, Mo 2.46, Mo 2.59, Mo 2.65", "Mo 2.44, Mo 2.47, Mo 2.73, Mo 2.76", "Mo 2.45, Mo 2.47, Mo 2.60, Mo 2.62", "Mo 2.40, Mo 2.49, Mo 2.70, Mo 2.74"], "heights_over_the_clean_slab's_highest_atom_but_H_ang": [1.3, 0.87, 1.43, 0.92, 1.46], "largest_move_of_a_slab_atom_but_H_ang": 0.68, "bader_charge_e": -3.2, "atoms'_Hirshfeld_moments_muB": [0.0, 0.0, 0.0, 0.0, 0.0], "moment_of_the_cell_muB": 0.0, "work_function_eV": 4.44, "binding_within_the_cluster_lifted_off_and_frozen_eV": 10.99, "binding_of_that_frozen_cluster_to_the_slab_eV": 26.13, "distance_to_its_periodic_image_ang": 6.1, "atoms_from_its_middle_ang": ["Ir -0.02 -0.22 0.11", "Ir 2.70 0.07 -0.33", "Ir 0.01 -2.90 0.24", "Ir -2.74 0.00 -0.28", "Ir 0.05 3.05 0.26"], "nearest_slab_atoms_ang": ["N -0.06 0.57 -1.65", "Mo -1.47 1.89 -1.20", "Mo 1.51 -1.82 -1.35", "Mo 1.52 1.92 -1.40", "Mo -1.55 -1.86 -1.37", "Mo 4.54 -1.34 -1.49", "Mo -4.54 -1.44 -1.48", "Mo -4.50 1.51 -1.48", "Mo 4.54 1.60 -1.47", "Mo 1.46 4.57 -1.46", "Mo 1.45 -4.48 -1.46", "Mo -1.44 4.58 -1.46", "Mo -1.47 -4.48 -1.47", "Mo 3.11 0.10 -3.26", "Mo -3.10 0.02 -3.25", "N -3.14 -3.09 -1.21", "N 3.14 -3.04 -1.31", "N 3.15 3.23 -1.18", "N 0.00 6.07 -1.20", "N -3.13 3.21 -1.29", "N -6.00 0.09 -1.22"]}, "heaped": {"shape": "three-dimensional", "raised_atoms": 1, "distances_between_neighbours_ang": [2.46, 2.47, 2.49, 2.6, 2.67, 2.89], "each_atom's_nearest_in_the_slab_ang": ["Mo 3.37", "Mo 2.50, Mo 2.55, Mo 2.56", "N 1.93", "Mo 2.49, Mo 2.53, Mo 2.56, Mo 2.59", "Mo 2.43, Mo 2.62, Mo 2.66"], "heights_over_the_clean_slab's_highest_atom_but_H_ang": [3.05, 1.42, 1.43, 0.87, 1.35], "largest_move_of_a_slab_atom_but_H_ang": 0.56, "bader_charge_e": -2.27, "atoms'_Hirshfeld_moments_muB": [0.0, 0.0, 0.0, 0.0, 0.0], "moment_of_the_cell_muB": 0.0, "work_function_eV": 4.38, "binding_within_the_cluster_lifted_off_and_frozen_eV": 17.41, "binding_of_that_frozen_cluster_to_the_slab_eV": 19.35, "distance_to_its_periodic_image_ang": 6.6, "atoms_from_its_middle_ang": ["Ir -0.38 1.05 1.43", "Ir -1.94 0.02 -0.21", "Ir 0.68 -0.47 -0.19", "Ir 0.90 -3.00 -0.75", "Ir 0.75 2.41 -0.28"], "nearest_slab_atoms_ang": ["N 1.39 -0.21 -1.97", "Mo -0.68 1.32 -1.92", "Mo -1.02 -1.78 -1.76", "Mo 2.71 -1.69 -1.94", "Mo -3.53 1.14 -1.86", "Mo -0.55 -4.80 -1.87", "Mo 2.44 -4.74 -1.89", "Mo 2.59 1.44 -1.87", "Mo -0.41 4.19 -1.87", "Mo 0.97 -3.29 -3.61", "Mo -3.61 -1.70 -1.90", "Mo 2.43 4.22 -1.90", "N -2.12 2.82 -1.82", "N -2.23 -3.38 -1.62", "N 4.08 -3.36 -1.64", "N 0.98 -6.27 -1.64"]}, "reacted": {"shape": "planar", "distances_between_neighbours_ang": [2.59, 2.62, 2.78, 2.82, 2.82], "each_atom's_nearest_in_the_slab_ang": ["Mo 2.54, Mo 2.60, Mo 2.69", "N 2.02", "N 1.99", "Mo 2.51, Mo 2.54, Mo 2.60, Mo 2.72", "Mo 2.50, Mo 2.52, Mo 2.53, Mo 2.56, Mo 2.60"], "heights_over_the_clean_slab's_highest_atom_but_H_ang": [1.42, 1.04, 1.02, 1.22, 0.44], "slab_bonds_parted": {"Mo–N": 6}, "largest_move_of_a_slab_atom_but_H_ang": 2.18, "bader_charge_e": -2.73, "atoms'_Hirshfeld_moments_muB": [0.0, 0.0, 0.0, 0.0, 0.0], "moment_of_the_cell_muB": 0.0, "work_function_eV": 4.59, "distance_to_its_periodic_image_ang": 6.5, "atoms_from_its_middle_ang": ["Ir 0.42 1.54 0.39", "Ir 0.56 -1.05 0.01", "Ir -2.14 1.68 -0.01", "Ir 3.36 -1.12 0.19", "Ir -2.20 -1.04 -0.59"], "nearest_slab_atoms_ang": ["N -4.11 1.92 0.09", "N 0.71 -3.06 0.10", "Mo -0.59 0.51 -1.71", "Mo 2.17 0.54 -1.25", "Mo -0.71 3.32 -1.28", "Mo -3.91 -2.75 -1.31", "Mo -0.80 -3.08 -1.12", "Mo 2.15 -2.89 -1.18", "Mo -4.26 0.39 -1.09", "Mo 5.01 0.22 -1.29", "Mo -2.43 -1.27 -3.17", "Mo 5.04 -2.67 -1.30", "Mo -3.95 3.31 -1.26", "Mo 2.11 3.25 -1.34", "Mo -2.46 1.89 -3.13", "Mo 0.77 -1.33 -3.12", "N -5.46 -1.30 -1.04", "N 3.76 1.93 -1.06", "N -3.85 0.31 -3.17", "N -2.40 -4.37 -1.02", "Mo 3.67 -1.19 -3.15", "N -0.83 -2.70 -3.19"]}}, "lone_adatom": {"binding_against_the_free_atom_eV": {"PBEsol": 7.21, "r²SCAN+rVV10": 6.41, "RPBE": 5.66}, "in_PBEsol": {"each_atom's_nearest_in_the_slab_ang": ["Mo 2.59, Mo 2.59, Mo 2.62, Mo 2.62"], "heights_over_the_clean_slab's_highest_atom_but_H_ang": [1.36], "largest_move_of_a_slab_atom_but_H_ang": 0.12, "bader_charge_e": -0.74, "atoms'_Hirshfeld_moments_muB": [0.0], "moment_of_the_cell_muB": 0.0, "work_function_eV": 3.97}}, "free_atom's_unpaired_electrons": {"PBEsol": 3.0, "r²SCAN+rVV10": 3.0, "RPBE": 3.0}, "bulk_metal_cohesive_energy_eV": {"PBEsol": 8.38, "r²SCAN+rVV10": 7.58, "RPBE": 6.53}, "clean_slab_in_PBEsol": {"work_function_eV": 3.91}, "other_runs": "Those of the lone adatom, the clean slab and the other references are in this pair's record of two atoms, and each smaller cluster's in its own.", "notes_on_the_results": {"doubts": ["With 1, 2, 3, 4 and 5 Ir a reacted structure lies lower in PBEsol, so the intact ones that the energies use are only metastable.", "The clean slab is magnetic in r²SCAN+rVV10, which may be an artefact, and the energies there include whatever of that magnetism the metal quenches."]}, "run_times": ["relaxations with a learned potential, and not DFT, 5 runs (101 atoms): 1 to 27 s each on one shared H100.", "search for a cluster's structures on the learned potential PET-MAD-S v1.6.0 (101 atoms): 910 s on 8 vCPUs (AMD EPYC).", "search for a cluster's structures on the learned potential PET-OMat-S v1.0.0 (101 atoms): 876 s on 8 vCPUs (AMD EPYC).", "PBEsol points of a first look at a cluster, in the DFT code, 9 runs (101 atoms): 122 to 413 s each on 16 vCPUs (AMD EPYC, Intel Xeon).", "PBEsol points of a first look at a cluster (first steps chosen on PET-MAD-S v1.6.0, corrected to them), in the DFT code, 8 runs (101 atoms): 134 to 267 s each on 16 vCPUs (AMD EPYC, Intel Xeon).", "PBEsol points of a first look at a cluster (first steps chosen on PET-OMat-S v1.0.0, corrected to them), in the DFT code, 8 runs (101 atoms): 127 to 376 s each on 16 vCPUs (AMD EPYC, Intel Xeon).", "PBEsol points that relax a cluster (first steps chosen on PET-OMat-S v1.0.0, corrected to them), in the DFT code, 4 runs (101 atoms): 120 to 265 s each on 8 vCPUs (AMD EPYC, Intel Xeon).", "PBEsol points that relax a cluster (first steps chosen on PET-MAD-S v1.6.0, corrected to them), in the DFT code, 3 runs (101 atoms): 334 to 523 s each on 8 vCPUs (Intel Xeon).", "PBEsol points that relax a cluster, in the DFT code (101 atoms): 212 s on 8 vCPUs (Intel Xeon).", "PBEsol points that relax a cluster, with the search for lower states (first steps chosen on PET-OMat-S v1.0.0, corrected to them), in the DFT code, 2 runs (101 atoms): 308 to 379 s each on 32 vCPUs (AMD EPYC).", "PBEsol points that relax a cluster, with the search for lower states (first steps chosen on PET-MAD-S v1.6.0, corrected to them), in the DFT code (101 atoms): 334 s on 32 vCPUs (AMD EPYC).", "r²SCAN+rVV10 points that relax a cluster, with the search for lower states (first steps chosen on PET-OMat-S v1.0.0, corrected to them), in the DFT code (101 atoms): 3,767 s on 32 vCPUs (Intel Xeon).", "RPBE points that relax a cluster, with the search for lower states (first steps chosen on PET-OMat-S v1.0.0, corrected to them), in the DFT code (101 atoms): 573 s on 32 vCPUs (AMD EPYC).", "PBEsol single points of a cluster lifted off its slab, with the search for lower states, in the DFT code, 2 runs (5 atoms): 234 to 256 s each on 8 vCPUs (AMD EPYC, Intel Xeon).", "r²SCAN+rVV10 points that relax a cluster, with the search for lower states (first steps chosen on PET-MAD-S v1.6.0, corrected to them), in the DFT code (101 atoms): 1,081 s on 32 vCPUs (AMD EPYC).", "RPBE points that relax a cluster, with the search for lower states (first steps chosen on PET-MAD-S v1.6.0, corrected to them), in the DFT code (101 atoms): 1,268 s on 32 vCPUs (Intel Xeon)."]}